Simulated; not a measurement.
{"title": "Diffusion of Pt through W₂C, as an interstitial", "series": ["Guests in W₂C, between the sites", "Pt in conducting carbides, between the sites"], "method": "Plane-wave PAW DFT in our DFT code, in a neutral periodic cell of the ideal crystal, of fixed size, at 0 K, with no zero-point energy or spin–orbit coupling. The learned potential PET-OMat-S 1.0 proposed starting structures, and gives none of the values. r²SCAN relaxed them with quicker settings: a 2×2×2 k-mesh, a smearing of 0.2 eV, coarser grids, larger cores for a host's late metals, and plane waves that fade out around 390 eV. r²SCAN's energies are single points at those structures, on a 6×6×6 mesh (interpolated from a coarser one) with that cutoff at 570 eV and a search for lower electronic and magnetic states, and are extrapolated from a smearing of 0.1 eV to none. PBEsol, RPBE and optB86b-vdW gave single points on the coarse mesh, with spin only where r²SCAN has moments and with those structures stretched to each one's own lattice, and take r²SCAN's correction for the mesh.", "search": "The potential found 22 forms and tried 109 paths between them. r²SCAN then made 22 relaxations, screened the saddles that could matter by single points, and made 11 climbing-image elastic bands, from bent starts. No saddle's vibrations were calculated. The search lets the guest push out a host atom that stays near, but adds no other defect to the ideal crystal. This is diffusion through the perfect lattice, while in a real film grain boundaries are often much faster.", "definitions": "The migration barrier is the highest saddle of the lowest path found on which the guest can travel without end, over the defect's lowest form. The highest saddle over the guest's own element is the solution energy plus the barrier. The guest comes from face-centred cubic Pt. The host's formation energy takes its carbon from diamond. A relaxation volume is by how much the defect would swell the crystal at a fixed shape (which the bulk modulus also assumes), and directions are on the conventional cell's three axes.", "known_errors": "Interstitials' barriers in compounds haven't been checked against measurements. In tests, a final mesh 1.6 times as dense moved 9 barriers by 0.01 eV on average (0.4% of their size, and 0.03 eV at most), and 21 vacancies' formation energies by 0.03 eV on average (1.4% of their size, and 0.13 eV at most). Cells of twice the size moved 14 barriers by 0.09 eV on average (3.0% of their size, and 0.39 eV at most), and 12 vacancies' formation energies by 0.07 eV on average (2.3% of their size, and 0.29 eV at most). VASP in our DFT code's place moved 7 barriers by 0.01 eV on average (0.3% of their size, and 0.02 eV at most), and 4 vacancies' formation energies by 0.01 eV on average (0.3% of their size, and 0.02 eV at most). The search can miss a lower path or form. Of 53 routes that a test searched again, twice as hard and with other potentials, 4 ended with a saddle or a resting form over 0.1 eV lower, and 2 with one that much higher, by up to 23% of the barrier. ", "host": {"name": "W₂C", "structure": "ε-Fe₂N type, a hexagonal metal with half its octahedral holes filled", "space_group": "P-31m (162)", "r²SCAN lattice constants, Å": [5.226, 5.226, 4.745], "r²SCAN bulk modulus, GPa": 352, "supercell": "108 sites, at least 11.48 Å from their images", "formation energy, eV per atom": {"r²SCAN": -0.03, "PBEsol": -0.08, "RPBE": -0.05, "optB86b-vdW": -0.07}, "r²SCAN mean Bader charges, e": {"W": 0.89, "C": -1.78}, "r²SCAN chemical potentials, in eV from the pure elements'": {"W-rich": {"W": 0.0, "C": -0.08}, "C-rich": {"W": -0.04, "C": 0.0}}}, "values": {"migration barrier, eV": {"r²SCAN": 1.68, "PBEsol": 1.63, "RPBE": 1.54, "optB86b-vdW": 1.59}, "solution energy, eV": {"r²SCAN": 4.46, "PBEsol": 4.52, "RPBE": 4.54, "optB86b-vdW": 4.32}, "highest saddle over the guest's own element, eV": {"r²SCAN": 6.14, "PBEsol": 6.15, "RPBE": 6.08, "optB86b-vdW": 5.92}, "directions": "That barrier is for travel within the (0 0 1) plane or any equivalent.", "migration barrier in all three dimensions, eV": {"r²SCAN": 2.68, "PBEsol": 2.86, "RPBE": 2.52, "optB86b-vdW": 2.69}, "agreement": "r²SCAN, PBEsol, RPBE and optB86b-vdW put the migration barrier from 1.54 to 1.68 eV, a spread of 8% of r²SCAN's value."}, "rates": {"about": "Each is log₁₀ of a rate in s⁻¹, as ν exp(−E/kT) with that functional's energy. ν is 2.7 THz, the frequency in a sine-shaped well of the limiting hop's r²SCAN height, length and mass. That leaves out the entropy and the number of equivalent hops, which can add two or more decades, and an error of 0.1 eV is 0.75 decades at 400 °C.", "one interstitial's passages over the highest saddle": {"100 °C": {"r²SCAN": -10.2, "PBEsol": -9.5, "RPBE": -8.4, "optB86b-vdW": -9.1}, "400 °C": {"r²SCAN": -0.1, "PBEsol": 0.3, "RPBE": 0.9, "optB86b-vdW": 0.5}, "800 °C": {"r²SCAN": 4.6, "PBEsol": 4.8, "RPBE": 5.2, "optB86b-vdW": 4.9}}}, "the lowest form, in r²SCAN": {"form": "The guest lies off the sites, 2.11 Å from the nearest.", "guest's nearest atoms' distances, Å": {"C": [2.16, 2.16], "W": [2.53, 2.53, 2.53, 2.53, 2.53, 2.53]}, "guest's Bader charge, e": -0.56, "guest's Bader volume, Å³": 15.1, "guest's moment, μB": 0.0, "relaxation volume, Å³": 15.8, "atoms around the guest (x y z from it, Å)": "C 0.00 0.00 -2.16; C 0.00 0.00 2.16; W 1.05 -1.82 1.41; W 1.05 1.82 1.41; W -1.05 -1.82 -1.41; W -2.10 0.00 1.41; W -1.05 1.82 -1.41; W 2.10 0.00 -1.41; C 0.00 -3.02 0.00; C 2.62 -1.51 0.00; C -2.62 -1.51 0.00; C -2.62 1.51 0.00; C 2.62 1.51 0.00; C 0.00 3.02 0.00"}, "the highest saddle, in r²SCAN": {"on a hop in which": "the guest moves 1.31 Å", "guest's nearest atoms' distances, Å": {"C": [2.23, 2.57, 2.57], "W": [2.41, 2.5, 2.62, 2.62, 2.74, 2.74]}, "guest's Bader charge, e": -0.79, "guest's Bader volume, Å³": 16.3, "guest's moment, μB": 0.0, "relaxation volume, Å³": 17.2, "atoms around the guest (x y z from it, Å)": "C -1.11 1.93 0.18; W -0.74 1.29 -1.90; W 0.82 -1.42 1.88; C -1.13 -1.04 -2.05; C 1.47 0.46 -2.05; W -1.98 0.50 1.63; W 0.56 1.97 1.63; W 2.37 -1.10 -0.80; W -0.23 -2.61 -0.80; C 1.53 -2.65 0.36; W 2.34 1.91 -0.80; W -2.82 -1.07 -0.80; C 1.50 0.39 2.79; C -1.09 -1.10 2.79; W 0.64 -1.10 -3.15"}, "path": {"about": "Energies here are r²SCAN's with the quicker settings, over form A, which is the lowest with the final ones. These hops can be repeated without end, and each round advances the guest by 2.61 Å along [0 1 0] on average.", "forms": {"A": {"energy, eV": 0.0, "form": "The guest lies off the sites, 2.11 Å from the nearest."}, "B": {"energy, eV": 1.27, "form": "The guest lies off the sites, 1.6 Å from the nearest. Empty or shared sites: W (1.6 Å from the guest), W (1.6 Å from the guest). An atom of W (2.4 Å from the guest) lies off the sites, 2.11 Å from an atom of C. An atom of W (2.4 Å from the guest) lies off the sites, 2.11 Å from an atom of C."}}, "hops": [{"from": "B", "to": "B", "in which": "the guest moves 1.31 Å", "top, eV": 1.77}, {"from": "B", "to": "B", "in which": "the guest moves 1.48 Å", "top, eV": 1.57}]}, "run_times": ["r²SCAN relaxation of the perfect supercell, in our DFT code (108 atoms): 67 s on 16 vCPUs (AMD EPYC).", "r²SCAN single points at the full cutoff, on the fine mesh with a search for lower electronic states, and on the coarse mesh, in our DFT code, 6 runs (108 to 109 atoms): 456 to 1,211 s each on 32 vCPUs (AMD EPYC, Intel Xeon).", "single points in PBEsol, RPBE, optB86b-vdW, in our DFT code, 2 runs (108 to 109 atoms): 149 to 2,205 s each on 8 vCPUs (Intel Xeon).", "relaxations of a reference crystal or molecule in each functional, in our DFT code, 8 runs (1 to 9 atoms): 9 to 87 s each on 8 vCPUs (AMD EPYC, Intel Xeon).", "a search for forms and paths with the learned potential PET-OMat-S 1.0, which only proposes structures, 2 runs (109 atoms): 1,593 to 3,431 s each on 8 vCPUs (AMD EPYC, Intel Xeon).", "a stretch of the search for the lowest path, which is many r²SCAN relaxations and elastic bands, in our DFT code, 3 runs (109 atoms): 2,596 to 2,871 s each on 16 vCPUs (AMD EPYC, Intel Xeon)."]}